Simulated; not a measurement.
{"material": "I4/mmm WSi₂(001) on I-43m Ca₄Al₆O₁₃(100)", "family": "metals on semiconductors and insulators", "design": {"substrate": "Ca4Al6O13", "film": "WSi2", "fit": 1}, "method": "One abrupt interface between two stoichiometric slabs in vacuum, at 0 K, with the film strained to the substrate. Indices are on the axes of each space group's standard setting. Each crystal was relaxed beforehand in r²SCAN+rVV10 in VASP. The learned potential PET-MAD ranked its faces and endings, and with D3 chose the arrangement, and but for magnetic metals and some other magnets set the film's thinning and inner displacements and each slab's far face, which DFT holds as they are. r²SCAN+rVV10 in our DFT code (PAW, 480 eV, dipole correction) relaxed up to 6 Å on each side of the interface, and the same atoms of each slab alone, for up to three pairs of endings. The values are those of the pair with the highest work of separation less the cost of its two cuts, which is the potential's less what the bare slabs gain in DFT. Band edges are those of the unstrained bulk crystals in HSE06, plus any spin–orbit shift from r²SCAN in VASP, lined up by the atoms' potentials in each slab's middle, and followed to the interface along any field there.", "check_against_measurements": {"summary": "The barriers were compared with published measurements on 249 pairs, whatever face was measured and with a pair's two barriers related by its measured gap, and were 0.45 eV off for electrons and 0.53 for holes (root mean square), with the largest misses on wide gaps. Their differences between two substrates under one metal beat predicting none, though for electrons only narrowly without the gaps of over 5 eV, but those between two metals on one substrate didn't: they were 0.44 eV off against 0.38, though 70% of those measured at 0.2 eV or more had the right sign. The works were compared with those of 62 pairs, mostly from liquid drops on ceramics or glass and then raised by 28% (the median by which the solid metals' calculated surface energies exceed their liquids' measured surface tensions), and were 0.76 J/m² too high on average, most of all on nitrides, SiC and diamond, and their differences were worse than predicting none (1.04 against 0.54 J/m²). The dipole is unchecked. Where two metals' barriers were calculated to differ by 0.65 eV or more, the measured difference was typically a third of that, so a ranking of metals is the calculation's, and may not hold in real contacts. The 25 electron barriers that were calculated at 0.6 eV or less, with 1.5 eV or more for holes, were 0.5 eV too low on average. About a fifth of the library was added after this comparison: most of its magnets, ordered alloys and semimetals, every crystal of over 24 atoms, and those with Pr, Nd or a noble gas. Eleven electron barriers with those metals, seven of them Cr's, were then 0.77 eV off, or 0.43 without Cr on BN, which was 2.2 eV too low. Three more were stopped unfinished.", "properties": {"electron barrier": {"bar": "missed, with an error in a change of substrate of 0.63 eV, against a bar of 0.40 and 1.31 for predicting no change", "least_change_taken_as_resolved": "0.65 eV"}, "hole barrier": {"bar": "missed, with an error in a change of substrate of 0.80 eV, against a bar of 0.40 and 1.71 for predicting no change", "least_change_taken_as_resolved": "0.8 eV"}}, "failed": {"a barrier's change between two metals on one substrate": "an error of 0.44 eV, against a bar of 0.40 and 0.38 for predicting no change", "work of separation": "an error in a change of 1.04 J/m², against a bar of 0.45 and 0.54 for predicting no change"}}, "known_limit": "Against measurements of liquid metals on crystals with a gap, this method's works of separation did worse than predicting no change. They are those of ideal, clean faces, and can be many times the measured ones, above all on diamond, SiC and nitrides.", "warnings": ["Nothing tests how far the two crystals would react in time, or whether this interface could be grown. Other faces, endings or oxygen contents can give very different values."], "caution": "Some of these results are doubtful; see the notes after them.", "substrate": {"formula": "Ca4Al6O13", "space_group": "I-43m", "lattice_lengths_A": [8.784, 8.784, 8.784], "face": "(100)", "cells_in_the_ending": 1, "outer_planes_before_relaxing": "CaO, Al at 1.0 Å, CaO₃ at 1.9 Å, O₂ at 2.4 Å (the cut goes through a plane of Ca₂O₄, and leaves it partly filled, with CaO)", "on_the_relaxed_bare_face": "each element's outermost atom lies at a depth of 0.0 Å for O, 0.1 Å for Ca and 0.6 Å for Al", "hse06_gap_eV": 5.6, "r2scan_rvv10_gap_without_spin_orbit_coupling_eV": 4.43, "spin_orbit_coupling_included": false, "bare_ionisation_energy_eV": 6.26, "bare_electron_affinity_eV": 0.67}, "film": {"formula": "WSi2", "space_group": "I4/mmm", "lattice_lengths_A": [3.204, 3.204, 7.795], "face": "(001)", "cells_in_the_ending": 1, "outer_planes_before_relaxing": "Si, W at 1.3 Å, Si at 2.6 Å", "on_the_relaxed_bare_face": "each element's outermost atom lies at a depth of 0.0 Å for Si and 1.4 Å for W", "note": "The lattice lengths are the unstrained crystal's, and the bare levels the strained film's.", "bare_work_function_eV": 4.7}, "fit": "8 cells of WSi₂(001) on 1 of Ca₄Al₆O₁₃(100), with [1-10] along [001], in 77.2 Å² and 187 atoms; the film is strained by −3.1% and −3.1% in the plane and +1.2% along its normal", "values": {"electron_barrier_eV": 3.33, "hole_barrier_eV": 2.26, "work_of_separation_J_per_m2": 1.04, "shortest_distance_across_A": 1.65, "interface_dipole_eV": 0.7}, "standard_errors": {}, "definitions": {"electron_barrier_eV": "The substrate's conduction edge less the Fermi level.", "hole_barrier_eV": "The Fermi level less the substrate's valence edge.", "work_of_separation_J_per_m2": "The energy to part the interface into two relaxed slabs, with the film still strained.", "shortest_distance_across_A": "The shortest distance between an atom of the substrate and one of the film.", "interface_dipole_eV": "How far joining raises the film's levels against the substrate's, from where a common vacuum level puts them."}, "search": ["the learned potential PET-MAD, with D3's dispersion, relaxed 32 placings, and has a work of separation of 0.94 J/m² for this one", "Ca₄Al₆O₁₃ ends, before relaxing and in one cell of its face, in CaO, Al at 1.0 Å, CaO₃ at 1.9 Å, O₂ at 2.4 Å (the cut goes through a plane of Ca₂O₄, and leaves it partly filled, with CaO)", "WSi₂ ends, before relaxing and in one cell of its face, in Si, W at 1.3 Å, Si at 2.6 Å"], "other_endings": [], "bonding": "shortest distance across 1.65 Å (Si–O, the film's atom first); contacts within 1.17 times their covalent radii and 0.7 Å of both atoms' shortest: Si–O 1.3 per nm² at 1.65 Å, Si–Al 1.3 per nm² at 2.57 Å, Si–Ca 5.2 per nm² at 2.97–3.31 Å, W–Ca 1.3 per nm² at 3.60 Å", "structure": {"cell_A": [[8.784, 0.0, 0.0], [0.0, 8.784, 0.0], [0.0, 0.0, 50.4]], "symbols": "O Ca Al Ca O O O O O Al Al Al Al O O O O O O O Ca Ca Al Al Ca Ca O O O O O O Al Al Al Al O O O O O O O Ca Ca Al Al Ca Ca O O O O O O Al Al Al Al O O O O O O O Ca Ca Al Al Ca Ca O O O O O O Al Al Al Al O O O O O O O Ca Ca Al Al Ca Ca O O O O O O Al Al Al Al O O O O O O Ca Al Ca O Si W Si Si W Si Si W Si Si W Si Si W Si Si W Si Si W Si Si W Si Si W Si Si W Si Si W Si Si W Si Si W Si Si W Si Si W Si Si W Si Si W Si Si W Si Si W Si Si W Si Si W Si Si W Si Si W Si Si W Si", "substrate_atoms": 115, "positions_from_the_learned_potential_A": [[0.8, 2.04, 7.66], [3.03, 1.89, 7.73], [0.29, 3.56, 8.23], [7.35, 1.17, 8.85], [4.99, 1.2, 8.75], [7.48, 3.46, 8.81], [1.29, 4.85, 8.66], [3.2, 3.09, 9.48], [5.71, 5.69, 9.31], [6.62, 4.37, 10.03], [4.61, 6.43, 10.33], [2.23, 4.42, 10.06], [4.48, 2.11, 10.17], [8.44, 0.33, 10.5], [3.15, 5.72, 10.83], [5.65, 3.17, 10.91], [3.62, 1.18, 11.39], [5.22, 7.58, 11.42], [1.28, 3.7, 11.36], [7.58, 5.14, 11.29], [7.53, 7.42, 11.52], [1.32, 1.42, 11.5], [0.0, 4.4, 12.32], [4.39, 8.78, 12.41], [2.99, 5.71, 13.18], [5.78, 3.04, 13.17], [0.77, 5.64, 13.29], [8.02, 3.18, 13.32], [3.18, 7.94, 13.36], [5.58, 0.81, 13.38], [7.55, 7.55, 13.76], [1.23, 1.23, 13.76], [2.2, 8.78, 14.55], [0.0, 2.2, 14.55], [6.59, 0.0, 14.55], [0.0, 6.59, 14.55], [4.39, 4.39, 14.55], [7.55, 1.23, 15.34], [1.23, 7.55, 15.34], [8.0, 5.62, 15.78], [0.79, 3.16, 15.78], [5.62, 8.0, 15.78], [3.16, 0.79, 15.78], [3.04, 3.04, 15.9], [5.74, 5.74, 15.9], [4.39, 0.0, 16.75], [0.0, 4.39, 16.75], [7.43, 1.35, 17.59], [1.35, 7.43, 17.59], [5.18, 1.23, 17.71], [3.6, 7.55, 17.71], [7.55, 3.6, 17.71], [1.23, 5.18, 17.71], [3.16, 3.16, 18.16], [5.62, 5.62, 18.16], [6.59, 4.39, 18.94], [4.39, 6.59, 18.94], [2.2, 4.39, 18.94], [4.39, 2.2, 18.94], [0.0, 0.0, 18.94], [3.16, 5.62, 19.73], [5.62, 3.16, 19.73], [3.6, 1.23, 20.17], [5.18, 7.55, 20.17], [1.23, 3.6, 20.17], [7.55, 5.18, 20.17], [7.43, 7.43, 20.29], [1.35, 1.35, 20.29], [0.0, 4.39, 21.14], [4.39, 0.0, 21.14], [3.04, 5.74, 21.99], [5.74, 3.04, 21.99], [0.79, 5.62, 22.11], [8.0, 3.16, 22.11], [3.16, 8.0, 22.11], [5.62, 0.79, 22.11], [7.55, 7.55, 22.55], [1.23, 1.23, 22.55], [2.2, 8.78, 23.33], [0.0, 2.2, 23.33], [6.59, 0.0, 23.33], [0.0, 6.59, 23.33], [4.39, 4.39, 23.33], [7.55, 1.23, 24.12], [1.23, 7.55, 24.12], [8.01, 5.65, 24.57], [0.77, 3.19, 24.56], [5.59, 7.91, 24.5], [3.19, 0.79, 24.53], [3.02, 3.03, 24.66], [5.79, 5.68, 24.79], [4.4, 8.74, 25.48], [0.0, 4.42, 25.55], [7.48, 1.47, 26.41], [1.25, 7.45, 26.38], [5.18, 1.19, 26.41], [3.58, 7.55, 26.49], [7.48, 3.75, 26.48], [1.18, 5.17, 26.58], [3.19, 3.27, 26.88], [5.65, 5.73, 27.14], [6.63, 4.44, 27.86], [4.15, 6.38, 27.6], [2.12, 4.34, 27.82], [4.34, 2.17, 27.6], [0.31, 0.33, 27.44], [3.03, 5.63, 28.6], [5.66, 3.07, 28.35], [3.73, 1.26, 28.96], [1.19, 3.35, 28.94], [7.56, 4.91, 29.26], [1.5, 1.11, 29.06], [8.68, 3.84, 29.96], [5.48, 1.93, 30.14], [7.86, 2.31, 30.57], [1.12, 4.32, 42.74], [1.11, 6.52, 41.38], [1.11, 4.32, 40.13], [1.11, 6.51, 38.81], [1.11, 4.32, 37.49], [1.11, 6.52, 36.18], [1.11, 4.32, 34.85], [1.11, 6.52, 33.6], [1.07, 4.35, 32.16], [5.51, 4.32, 42.74], [5.51, 6.52, 41.38], [5.51, 4.32, 40.13], [5.5, 6.51, 38.81], [5.5, 4.32, 37.49], [5.5, 6.51, 36.18], [5.5, 4.3, 34.85], [5.5, 6.5, 33.6], [5.53, 4.33, 32.25], [7.7, 2.12, 42.74], [7.7, 4.32, 41.38], [7.7, 2.12, 40.13], [7.7, 4.32, 38.81], [7.7, 2.12, 37.49], [7.7, 4.32, 36.18], [7.7, 2.12, 34.87], [7.69, 4.33, 33.62], [7.8, 2.14, 32.23], [1.12, 8.71, 42.74], [1.11, 2.12, 41.38], [1.11, 8.71, 40.13], [1.11, 2.12, 38.81], [1.11, 8.71, 37.49], [1.11, 2.12, 36.18], [1.12, 8.71, 34.83], [1.13, 2.14, 33.62], [1.09, 8.74, 32.16], [3.31, 2.12, 42.74], [3.31, 4.32, 41.38], [3.31, 2.12, 40.13], [3.31, 4.32, 38.81], [3.31, 2.12, 37.49], [3.31, 4.32, 36.17], [3.32, 2.12, 34.85], [3.3, 4.33, 33.57], [3.26, 2.14, 32.26], [5.51, 8.71, 42.74], [5.51, 2.12, 41.38], [5.51, 8.71, 40.13], [5.5, 2.12, 38.81], [5.5, 8.71, 37.49], [5.5, 2.12, 36.17], [5.51, 8.71, 34.84], [5.51, 2.12, 33.56], [5.54, 8.64, 32.24], [7.7, 6.52, 42.74], [7.7, 8.71, 41.38], [7.7, 6.51, 40.13], [7.7, 8.71, 38.81], [7.7, 6.52, 37.49], [7.71, 8.71, 36.18], [7.7, 6.52, 34.87], [7.71, 8.71, 33.58], [7.71, 6.49, 32.27], [3.31, 6.52, 42.74], [3.31, 8.71, 41.38], [3.31, 6.51, 40.13], [3.31, 8.71, 38.81], [3.31, 6.52, 37.49], [3.31, 8.71, 36.17], [3.31, 6.52, 34.85], [3.31, 8.71, 33.56], [3.3, 6.5, 32.26]], "relaxed_positions_A": [[0.8, 2.04, 7.66], [3.03, 1.89, 7.73], [0.29, 3.56, 8.23], [7.35, 1.17, 8.85], [4.99, 1.2, 8.75], [7.48, 3.46, 8.81], [1.29, 4.85, 8.66], [3.2, 3.09, 9.48], [5.71, 5.69, 9.31], [6.62, 4.37, 10.03], [4.61, 6.43, 10.33], [2.23, 4.42, 10.06], [4.48, 2.11, 10.17], [8.44, 0.33, 10.5], [3.15, 5.72, 10.83], [5.65, 3.17, 10.91], [3.62, 1.18, 11.39], [5.22, 7.58, 11.42], [1.28, 3.7, 11.36], [7.58, 5.14, 11.29], [7.53, 7.42, 11.52], [1.32, 1.42, 11.5], [0.0, 4.4, 12.32], [4.39, 8.78, 12.41], [2.99, 5.71, 13.18], [5.78, 3.04, 13.17], [0.77, 5.64, 13.29], [8.02, 3.18, 13.32], [3.18, 7.94, 13.36], [5.58, 0.81, 13.38], [7.55, 7.55, 13.76], [1.23, 1.23, 13.76], [2.2, 8.78, 14.55], [0.0, 2.2, 14.55], [6.59, 0.0, 14.55], [0.0, 6.59, 14.55], [4.39, 4.39, 14.55], [7.55, 1.23, 15.34], [1.23, 7.55, 15.34], [8.0, 5.62, 15.78], [0.79, 3.16, 15.78], [5.62, 8.0, 15.78], [3.16, 0.79, 15.78], [3.04, 3.04, 15.9], [5.74, 5.74, 15.9], [4.39, 0.0, 16.75], [0.0, 4.39, 16.75], [7.43, 1.35, 17.59], [1.35, 7.43, 17.59], [5.18, 1.23, 17.71], [3.6, 7.55, 17.71], [7.55, 3.6, 17.71], [1.23, 5.18, 17.71], [3.16, 3.16, 18.16], [5.62, 5.62, 18.16], [6.59, 4.39, 18.94], [4.39, 6.59, 18.94], [2.2, 4.39, 18.94], [4.39, 2.2, 18.94], [0.0, 0.0, 18.94], [3.16, 5.62, 19.73], [5.62, 3.16, 19.73], [3.6, 1.23, 20.17], [5.18, 7.55, 20.17], [1.23, 3.6, 20.17], [7.55, 5.18, 20.17], [7.43, 7.43, 20.29], [1.35, 1.35, 20.29], [0.0, 4.39, 21.14], [4.39, 0.0, 21.14], [3.04, 5.74, 21.99], [5.74, 3.04, 21.99], [0.79, 5.62, 22.11], [8.0, 3.16, 22.11], [3.16, 8.0, 22.11], [5.62, 0.79, 22.11], [7.55, 7.55, 22.55], [1.23, 1.23, 22.55], [2.2, 8.78, 23.33], [0.0, 2.2, 23.33], [6.59, 0.0, 23.33], [0.0, 6.59, 23.33], [4.39, 4.39, 23.33], [7.55, 1.23, 24.12], [1.23, 7.55, 24.12], [8.01, 5.66, 24.59], [0.76, 3.18, 24.58], [5.59, 7.92, 24.52], [3.17, 0.79, 24.55], [3.01, 3.03, 24.66], [5.79, 5.68, 24.77], [4.4, 8.75, 25.48], [-0.0, 4.42, 25.56], [7.5, 1.47, 26.37], [1.23, 7.44, 26.36], [5.2, 1.23, 26.38], [3.58, 7.57, 26.52], [7.49, 3.76, 26.51], [1.2, 5.16, 26.58], [3.2, 3.27, 26.91], [5.64, 5.72, 27.16], [6.63, 4.44, 27.88], [4.14, 6.38, 27.6], [2.13, 4.35, 27.82], [4.38, 2.19, 27.59], [0.31, 0.33, 27.4], [3.02, 5.63, 28.62], [5.7, 3.04, 28.4], [3.79, 1.2, 28.92], [1.2, 3.34, 28.94], [7.57, 4.93, 29.27], [1.56, 1.1, 28.96], [8.69, 3.86, 29.95], [5.56, 1.72, 30.09], [7.89, 2.35, 30.67], [1.15, 4.32, 42.88], [1.15, 6.51, 41.52], [1.15, 4.32, 40.27], [1.15, 6.51, 38.94], [1.14, 4.32, 37.63], [1.15, 6.53, 36.29], [1.13, 4.38, 34.98], [1.15, 6.56, 33.73], [1.04, 4.55, 32.15], [5.54, 4.32, 42.88], [5.54, 6.51, 41.52], [5.54, 4.32, 40.27], [5.54, 6.51, 38.94], [5.54, 4.32, 37.63], [5.54, 6.5, 36.28], [5.51, 4.24, 34.95], [5.55, 6.44, 33.75], [5.5, 4.15, 32.24], [7.74, 2.12, 42.88], [7.73, 4.32, 41.52], [7.73, 2.12, 40.27], [7.73, 4.32, 38.94], [7.73, 2.12, 37.63], [7.72, 4.32, 36.29], [7.72, 2.12, 34.99], [7.7, 4.33, 33.71], [7.82, 2.17, 32.3], [1.15, 8.71, 42.88], [1.15, 2.12, 41.52], [1.15, 8.71, 40.27], [1.15, 2.12, 38.94], [1.14, 8.71, 37.63], [1.15, 2.13, 36.29], [1.15, 8.76, 34.95], [1.15, 2.21, 33.74], [1.24, 9.0, 32.13], [3.35, 2.12, 42.88], [3.34, 4.32, 41.52], [3.34, 2.12, 40.27], [3.34, 4.32, 38.94], [3.34, 2.12, 37.63], [3.33, 4.32, 36.28], [3.35, 2.12, 34.96], [3.3, 4.34, 33.65], [3.24, 2.09, 32.3], [5.54, 8.71, 42.88], [5.54, 2.12, 41.52], [5.54, 8.71, 40.27], [5.54, 2.12, 38.94], [5.54, 8.71, 37.63], [5.53, 2.1, 36.28], [5.56, 8.67, 34.94], [5.53, 2.06, 33.67], [5.56, 8.43, 32.22], [7.74, 6.51, 42.88], [7.73, 8.71, 41.52], [7.73, 6.51, 40.27], [7.73, 8.71, 38.94], [7.73, 6.51, 37.63], [7.74, 8.71, 36.28], [7.74, 6.52, 34.99], [7.78, 8.71, 33.63], [7.78, 6.49, 32.38], [3.35, 6.51, 42.88], [3.34, 8.71, 41.52], [3.34, 6.51, 40.27], [3.34, 8.71, 38.94], [3.34, 6.51, 37.63], [3.35, 8.71, 36.28], [3.34, 6.51, 34.99], [3.34, 8.69, 33.68], [3.34, 6.53, 32.35]], "largest_force_eV_per_A": 0.074}, "notes_on_the_results": {"warnings": ["Ca₄Al₆O₁₃'s bare levels, and so the dipole, are those of its partly filled plane, and may be far from a real surface's. So may the line-up, where the crystals hardly bond.", "The joined cell has rearranged, moving an atom of Ca in Ca₄Al₆O₁₃ by 1.5 Å, and another search could end elsewhere.", "Alone, the slab of Ca₄Al₆O₁₃ has rearranged, moving an atom of Ca by 1.4 Å, much as in the joined cell. Its bare levels are that slab's, and the work is measured against it."]}, "run_times": ["structure search with the learned potential PET-MAD and D3 (187 atoms): 521 s on 16 vCPUs (AMD EPYC).", "r²SCAN+rVV10 potentials and edges of a bulk crystal in our DFT code (23 atoms): 21 s on 16 vCPUs (Intel Xeon).", "HSE06 band edges of a bulk crystal in our DFT code (23 atoms): 90 s on 16 vCPUs (AMD EPYC).", "r²SCAN+rVV10 relaxation of a slab in our DFT code, 3 runs (72 to 187 atoms): 67 to 857 s each on 16 vCPUs (AMD EPYC, Intel Xeon).", "r²SCAN+rVV10 single point of a slab in our DFT code, 3 runs (72 to 187 atoms): 69 to 345 s each on 16 vCPUs (Intel Xeon)."]}